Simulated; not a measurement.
{"title": "Ordered monolayers of R–Si(OH)₃ (R = ethyl) on hydroxylated α-Al₂O₃(0001), with 15.3 bridging OH per nm²", "method": "Plane-wave PAW DFT in VASP 6.6.1, at 0 K with no vibrations. rev-vdW-DF2 relaxed the structures, and r²SCAN+rVV10, optB88-vdW and BEEF-vdW are single points on those. The three vdW-DFs use VASP's recommended PAW datasets at 500 eV, and r²SCAN+rVV10 harder ones at 600 eV. The single points have real-space projectors, a dipole correction and on a metal a finer mesh of k-points than the relaxations. Smearing is Gaussian, of 0.15 eV on a metal and otherwise 0.03, and energies are extrapolated to none. At each density, rigid molecules with extended chains were packed from random starts, the learned potential PET-MAD-S with D3 relaxed and varied the best of those, and DFT relaxed the lowest few. The free molecule is the lowest of up to four conformers, with its chain extended.", "known_errors": "This kind of calculation missed our marks against measured monolayers, each of which was compared at its measured density, or else at the one with the lowest energy per molecule. For 33 layers the change of work function was off by 0.5 to 0.6 eV (69 to 87%, by the functional), mostly too negative, which is about as poor as guessing one value. Only 8 of those were measured from a clean face, and there rev-vdW-DF2 was off by 0.4 eV (56%). The tilts of 22 were off by 23° (109%), mostly too large. The thicknesses of 13 were off by 18%, and the densities of 18 by 19%, both mostly too small. The energies are unchecked. A second, harder search of 55 random layers found a packing over 0.1 eV lower for 3 of them, by up to 0.3 eV (16%). It moved their changes of work function, which depend strongly on the packing, by about 0.14 eV (12%) on average, and by up to 1.6 eV. Finer k-points moved 16 layers' energies by at most 0.02 eV (0.3% on average). The layer is a perfect crystal with at most three molecules in its cell, on a flat face. So small a cell can space the heads unevenly, which overstates a layer's crowding. A real layer has disordered chains, domains and pinholes, and may rebuild the face, as thiolates do on Cu, Ag and Au by binding adatoms. The search started from the stated form of the head, with acidic protons free to move, so another form may be lower. No barrier to forming the layer, or to its falling apart, was calculated. The energies leave out the entropy that a gas loses on binding, and any solvent, so they don't by themselves say which density forms. Its silanols aren't condensed with each other, as a real silane layer's partly are.", "face": {"name": "hydroxylated α-Al₂O₃(0001), with 15.3 bridging OH per nm²", "made": "The slab was cut from the bulk crystal, with 4 Al–O₃–Al layers, of which the lowest is held. Each outer Al was replaced by three H. Its back is bare and relaxed. It keeps the lattice constants of r²SCAN+rVV10, and was relaxed again in each layer's own cell."}, "molecule": {"formula": "C₂H₈O₃Si", "smiles": "O[Si](O)(O)CC", "R": "ethyl"}, "equation": "O–H* + R–Si(OH)₃ → O–Si(OH)₂R* + H₂O", "notation": "* marks what is on the face, and a negative energy is downhill from the clean face and the gas. A tilt is from the face's normal, and the thickness runs from the clean face's highest atom to each molecule's highest, both other than H, and is averaged over the cell's molecules. The change of work function is that of the vacuum level over the face, against that under the slab. It leaves out band bending.", "layers": [{"molecules_per_nm²": 5.11, "area_per_molecule_Å²": 19.6, "molecules_in_the_cell": 1, "k_points": "4×4", "energy_of_the_equation_per_molecule_eV": {"rev-vdW-DF2": -0.09, "r²SCAN+rVV10": -0.15, "optB88-vdW": -0.24, "BEEF-vdW": 0.51}, "energy_per_area_in_rev-vdW-DF2_eV_per_nm²": -0.5, "change_of_work_function_eV": {"rev-vdW-DF2": 0.98, "r²SCAN+rVV10": 1.06, "optB88-vdW": 0.99, "BEEF-vdW": 1.01}, "thickness_Å": 4.6, "each_molecule's_bonds_to_the_face_Å": ["Si–O 1.66"], "packings_relaxed_with_the_potential": 80, "DFT's_other_packings_above_it_eV_per_molecule": [0.06, 0.09]}, {"molecules_per_nm²": 3.41, "area_per_molecule_Å²": 29.3, "molecules_in_the_cell": 2, "k_points": "3×3", "energy_of_the_equation_per_molecule_eV": {"rev-vdW-DF2": -0.68, "r²SCAN+rVV10": -0.69, "optB88-vdW": -0.82, "BEEF-vdW": -0.21}, "energy_per_area_in_rev-vdW-DF2_eV_per_nm²": -2.3, "change_of_work_function_eV": {"rev-vdW-DF2": 1.42, "r²SCAN+rVV10": 1.49, "optB88-vdW": 1.43, "BEEF-vdW": 1.45}, "thickness_Å": 4.3, "each_molecule's_bonds_to_the_face_Å": ["Si–O 1.67", "Si–O 1.66"], "packings_relaxed_with_the_potential": 80, "DFT's_other_packings_above_it_eV_per_molecule": [0.01, 0.05]}], "between_the_densities": {"molecules_per_nm²_with_the_lowest_energy_per_molecule": {"rev-vdW-DF2": 3.41, "r²SCAN+rVV10": 3.41, "optB88-vdW": 3.41, "BEEF-vdW": 3.41}, "one_density_is_within_0.05_eV_of_the_lowest_in_every_method": true, "energy_of_each_added_molecule_eV": {"from 3.41 to 5.11 per nm²": {"rev-vdW-DF2": 1.1, "r²SCAN+rVV10": 0.9, "optB88-vdW": 0.9, "BEEF-vdW": 1.9}}, "note": "An added molecule's energy is a small difference between two layers, which magnifies their errors several times."}, "structure_of_one_layer": {"molecules_per_nm²": 3.41, "cell_Å": [[2.695, 7.779, 0.0], [-5.39, 6.223, 0.0], [0.0, 0.0, 30.0]], "atoms_Å": ["Al -5.39 6.22 1.00 held", "O -3.37 9.93 1.14 held", "O -1.52 7.68 1.14 held", "O -4.09 7.29 1.14 held", "Al 0.90 2.59 2.00 held", "Al -2.70 6.74 2.30", "O 0.62 4.04 3.30", "O -0.22 1.62 3.30", "O -3.10 8.33 3.30", "Al -0.90 4.67 4.16", "Al 0.89 2.59 4.64", "O -0.63 3.20 5.52", "O -4.29 7.18 5.52", "O -3.17 9.84 5.49", "Al -2.68 6.73 6.44", "Al -0.91 4.68 6.74", "O -2.97 8.22 7.60", "H -3.88 8.62 7.58", "O 0.64 4.17 7.54", "H 0.75 4.48 8.46", "O -2.20 10.78 7.87", "Al -0.90 4.67 1.00 held", "O 1.12 8.37 1.14 held", "O -2.42 12.34 1.14 held", "O 0.40 5.74 1.14 held", "Al 0.00 7.26 2.00 held", "Al 1.80 5.19 2.30", "O -0.27 8.72 3.30", "O -1.12 6.29 3.28", "O 1.40 6.79 3.31", "Al -1.79 9.33 4.17", "Al 0.01 7.27 4.64", "O -1.52 7.90 5.48", "O 0.21 5.62 5.46", "O 1.32 8.26 5.54", "Al -3.61 11.41 6.41", "Al -1.80 9.35 6.75", "O 1.52 6.62 7.61", "H 1.51 6.39 8.56", "O -0.29 8.84 7.60", "H -0.19 8.95 8.56", "O -0.42 1.45 7.86", "Al -1.80 9.34 1.00 held", "O -2.47 5.26 1.14 held", "O -0.62 3.01 1.14 held", "O -0.50 10.40 1.14 held", "Al -3.59 4.15 2.00 held", "Al -1.79 2.07 2.30", "O -3.88 5.60 3.30", "O -2.01 10.96 3.30", "O -2.20 3.66 3.30", "Al -5.39 6.23 4.20", "Al -0.90 11.92 4.64", "O -2.41 12.54 5.53", "O -0.69 10.30 5.53", "O -2.29 5.15 5.48", "Al -1.79 2.06 6.49", "Al 2.70 7.75 6.81", "O -2.02 3.56 7.70", "H -2.93 3.96 7.75", "O -3.82 5.74 7.65", "H -3.69 6.14 8.54", "O -1.30 6.21 7.64", "H -0.55 6.86 7.66", "Si -0.37 1.57 9.53", "O 1.08 1.02 10.10", "O -0.51 3.18 9.93", "C -1.64 0.60 10.50", "C -1.44 0.85 12.01", "H 1.79 1.67 10.31", "H -1.12 3.59 9.25", "H -2.69 0.87 10.26", "H -1.56 -0.48 10.30", "H -1.49 1.92 12.26", "H -2.21 0.33 12.60", "H -0.46 0.47 12.34", "Si -2.34 10.66 9.52", "O -3.87 11.22 9.95", "O -2.24 9.04 9.92", "C -1.17 11.63 10.57", "C -1.51 11.48 12.07", "H -4.56 10.57 10.25", "H -2.43 8.50 9.08", "H -0.13 11.30 10.40", "H -1.21 12.69 10.29", "H -1.45 10.43 12.39", "H -0.81 12.06 12.69", "H -2.53 11.84 12.28"]}, "run_times": ["rev-vdW-DF2 relaxation of a molecule in VASP, with the learned potential PET-MAD-S choosing the steps, 2 runs (14 atoms): 258 to 2,237 s each on 32 vCPUs (AMD EPYC, Intel Xeon).", "single points of a molecule in VASP, in rev-vdW-DF2, optB88-vdW, BEEF-vdW (14 atoms): 453 s on 32 vCPUs (AMD EPYC).", "single points of a molecule in VASP, in r²SCAN+rVV10 (14 atoms): 274 s on 32 vCPUs (AMD EPYC).", "rev-vdW-DF2 relaxation of a molecule in VASP, with the learned potential PET-MAD-S choosing the steps (3 atoms): 206 s on 8 vCPUs (AMD EPYC).", "single points of a molecule in VASP, in rev-vdW-DF2, optB88-vdW, BEEF-vdW (3 atoms): 410 s on 8 vCPUs (AMD EPYC).", "single points of a molecule in VASP, in r²SCAN+rVV10 (3 atoms): 295 s on 8 vCPUs (AMD EPYC).", "search over packings with the learned potential PET-MAD-S and D3 (33 atoms): 140 s on 16 vCPUs (Intel Xeon).", "rev-vdW-DF2 relaxation in VASP, with the learned potential PET-MAD-S choosing the steps, 5 runs (22 to 33 atoms): 311 to 540 s each on 16 vCPUs (AMD EPYC, Intel Xeon).", "single points in VASP, in rev-vdW-DF2, optB88-vdW, BEEF-vdW, 2 runs (22 to 33 atoms): 360 to 379 s each on 16 vCPUs (AMD EPYC).", "single points in VASP, in r²SCAN+rVV10, 4 runs (22 to 88 atoms): 244 to 736 s each on 32 vCPUs (AMD EPYC, Intel Xeon).", "single points in VASP, in rev-vdW-DF2, with spin (33 atoms): 338 s on 16 vCPUs (AMD EPYC).", "search over packings with the learned potential PET-MAD-S and D3 (88 atoms): 467 s on 32 vCPUs (Intel Xeon).", "rev-vdW-DF2 relaxation in VASP, with the learned potential PET-MAD-S choosing the steps, 7 runs (66 to 88 atoms): 573 to 1,905 s each on 32 vCPUs (AMD EPYC).", "single points in VASP, in rev-vdW-DF2, optB88-vdW, BEEF-vdW, 2 runs (66 to 88 atoms): 361 to 512 s each on 32 vCPUs (AMD EPYC).", "single points in VASP, in rev-vdW-DF2, with spin (88 atoms): 498 s on 32 vCPUs (AMD EPYC)."]}